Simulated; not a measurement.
{"property": "local vibrational modes of a defect", "host": "diamond", "formula": "C", "defect": "an interstitial C paired with an interstitial H", "symbol": "C_i–H_i", "charge": "0", "space_group_of_the_host": "Fd-3m", "series": ["Local modes of an interstitial H paired with another defect, in diamond", "Local modes of C_i–H_i in diamond, by charge", "Local modes of C_i–H_i(0) across hosts"], "method": "Every value is calculated by DFT, and not measured, in the plane-wave PAW program VASP 6.6.1, and is in the meta-GGA r²SCAN unless it's under another method's name. The cell has 96 sites, on the lattice of r²SCAN in our DFT code, with one mean-value k-point, a cutoff of 500 eV and the PAW files C_GW_new and H_GW. Each run began with a rough one in PBEsol. The form and spin that it starts from were the lowest at this charge in HSE06, in a search of many sites, shapes and spins in our DFT code, on an earlier build, in which this charge is stable for some Fermi levels. That leaves out states whose carrier spreads into the host's bands. Such a search misses a lower form in about 4% of cases. r²SCAN relaxed that start, and moved each light atom (H#2 and C#1) by ±0.02 Å along three axes. The other force constants began as the perfect supercell's in r²SCAN, with guessed springs for new bonds. Those that a local mode needs were then calculated, by further moves along it, until at least 95% of it lay along calculated moves. That analysis is by our own code. To compare methods, the screened hybrid HSE06 and the GGAs PBEsol and RPBE were each set to relax the defect in that cell, and to move it there along the highest of those modes, up to three (only the highest of a degenerate set), allowing for a small change in their shape. All keep that one lattice. Each method's own would change its values. A stretch's anharmonic levels solve Schrödinger's equation on r²SCAN's curve along that mode alone. That leaves out its coupling to bends, rotation and the neighbours' own motion, which matters most for H between two atoms or in a strong hydrogen bond. There is no dispersion term, spin–orbit coupling, temperature or zero-point expansion of the lattice.", "lab_check": "For modes of H, r²SCAN passed a check against 43 measured lines, mostly stretches, in Si, Ge, III–V and II–VI compounds and oxides. Taking the anharmonic fundamental where one is given, it was 3.3% off on average and 12% at worst, and its changes between defects in one host were 15% off, with the right sign in all 61 that were over 3%. Ten of those stretches have only a harmonic value, which was 5% too high on average. With the same anharmonic shifts, HSE06 was about 4% off (mostly too high), PBEsol 6% (mostly too low) and RPBE 3%. For modes of heavier atoms, r²SCAN passed a check against 45 measured lines in semiconductors, with none in an oxide. It found no mode for one. Its harmonic values of the rest were 2.0% off on average and 9% at worst, and its changes between defects in one host were 8% off, with the right sign in 269 of the 270 that were over 3%. HSE06 was about 2% off, and PBEsol and RPBE 3 to 4% too low. Over both H and heavier atoms, 45 isotope shifts were 4.6% off. Most of the measured lines were read in abstracts, reviews and tables, and no mode in a gap of the host's bands was among them.", "known_error": "In 95 defects in oxides, nitrides and other crystals with wide gaps, a cell of about twice this size changed local modes by 0.5% on average and 2.6% at most, but for one that relaxed otherwise. A 2×2×2 k-mesh changed those of about 120 defects by 0.2% on average and 3% at most. Harder PAW files at 950 eV changed 115 defects' modes by 0.5% on average and 7% at most. Moving every atom changed three defects' by at most 0.2%. A mode near a band's edge can count as local in one cell and not in another, and one can be missed if it's weakly localised, above all in a gap, or if it lies mostly on a displaced neighbour. Under 1,000 cm⁻¹ HSE06's values, which come from its forces, are now and then rough. ", "definitions": "A local mode here lies outside the perfect crystal's phonon bands (over 1% above their top, or in a gap and 2.5% clear of them), and has at least 30% of its kinetic energy on the light atoms and their neighbours. The defect's other atoms may have modes of their own, which are given apart, and only where they were calculated and lie over 2% above the bands. The point group is that of the atoms within about 3 Å of the defect, to 0.05 Å. Modes that it makes degenerate are given as one, at their mean, since the cell's shape and its k-points can split them, and can lower the point group too. Wavenumbers are harmonic unless they're called anharmonic, and are for each element's commonest isotope. Whether a mode shows in infrared absorption or Raman scattering isn't calculated. A light atom's force constants and own wavenumbers are with every other atom held, along its three principal axes, and aren't lines of a spectrum. Its quartiles are those of the wavenumbers among which its kinetic energy along that axis is shared once all atoms move. Inside the host's bands these are rough, since they rest mostly on the perfect crystal's force constants, and are no sharp lines. A small v is a vacancy.", "structure_in_r²SCAN": {"shape": "One H lies between the sites, with 1 C at 1.01 Å. One C lies 0.68 Å from a 4-fold site of C, with 1 H at 1.01 Å and 3 C at 1.31 to 1.44 Å. Those two atoms are 1.01 Å apart. Of the host's other atoms, these have drawn apart: C–C from 1.54 to 2.21 Å and C–C from 1.54 to 2.23 Å.", "point_group": "Cs", "atoms_Å": {"C#1": "0.000 0.000 0.000", "H#2": "-0.715 0.067 -0.712", "C#3": "0.122 -1.303 0.099", "C#4": "-0.807 0.471 1.088", "C#5": "1.097 0.458 -0.814", "C#6": "1.064 -1.741 1.039", "C#7": "1.963 1.214 0.113", "C#8": "0.123 1.217 1.952", "C#9": "-0.812 -1.821 -0.833"}, "largest_force_left_eV/Å": 0.002}, "electrons_in_r²SCAN": {"net_spin_μB": 1, "moments_in_the_atoms'_spheres_μB": {"C#3": 0.5}, "least_gap_within_one_spin_at_the_k_point_eV": 3.51, "energies_of_other_net_spins_above_it_unrelaxed_eV": {"3 μB": 5.05}}, "top_of_the_host's_phonon_bands_in_r²SCAN": "1349 cm⁻¹, from the force constants of a perfect cell of 216 sites.", "local_modes": [{"r²SCAN_wavenumber_cm⁻¹": 3793, "degeneracy": 1, "lies": "181% above the host's phonon bands", "motion": "It mainly stretches C#1–H#2.", "shares_of_its_kinetic_energy": {"H#2": 0.94, "C#1": 0.06}, "moves_for_a_longest_of_1": {"C#1": "0.05 -0.01 0.05", "H#2": "-0.71 0.05 -0.71"}, "changes_of_bonds_with_those_moves": {"C#1–H#2": 1.07}, "direction_of_H#2's_move": "3° from a ⟨110⟩ direction", "isotopes_in_r²SCAN": [{"change": "D in place of H at H#2", "wavenumber_cm⁻¹": 2768, "shift_cm⁻¹": -1024.9, "ratio_of_H's_to_D's": 1.37}, {"change": "¹³C in place of ¹²C at C#1", "wavenumber_cm⁻¹": 3784, "shift_cm⁻¹": -8.8}], "anharmonic_in_r²SCAN": {"fundamental_cm⁻¹": 3691, "change_from_the_harmonic_%": -2.7, "first_overtone_cm⁻¹": 7279, "fundamental_with_D_cm⁻¹": 2714, "ratio_of_H's_to_D's": 1.36, "change_in_C#1–H#2_in_Å_and_energy_in_eV": ["-0.249 2.593", "-0.124 0.488", "0.000 0.000", "0.124 0.305", "0.249 0.992", "0.373 1.842"]}, "by_method_cm⁻¹": {"r²SCAN": 3793, "HSE06": 3822, "PBEsol": 3647, "RPBE": 3707}, "methods'_range_as_%_of_their_mean": 4.7}, {"r²SCAN_wavenumber_cm⁻¹": 1882, "degeneracy": 1, "lies": "39% above the host's phonon bands", "motion": "It's shared by C#1 and H#2.", "shares_of_its_kinetic_energy": {"C#3": 0.44, "C#1": 0.32, "H#2": 0.21}, "moves_for_a_longest_of_1": {"C#1": "-0.02 0.35 -0.01", "H#2": "-0.05 1.00 0.06", "C#3": "0.11 -0.39 0.10", "C#6": "-0.06 0.03 -0.06"}, "changes_of_bonds_with_those_moves": {"C#1–C#3": 0.76, "C#1–C#4": -0.16, "C#1–C#5": -0.12}, "direction_of_C#1's_move": "4° from a ⟨100⟩ direction", "isotopes_in_r²SCAN": [{"change": "D in place of H at H#2", "wavenumber_cm⁻¹": 1867, "shift_cm⁻¹": -14.5, "ratio_of_H's_to_D's": 1.008}, {"change": "¹³C in place of ¹²C at C#1", "wavenumber_cm⁻¹": 1863, "shift_cm⁻¹": -18.3}, {"change": "¹³C in place of ¹²C at C#3", "wavenumber_cm⁻¹": 1854, "shift_cm⁻¹": -27.7}], "by_method_cm⁻¹": {"r²SCAN": 1882, "HSE06": 1886, "PBEsol": 1838, "RPBE": 1849}, "methods'_range_as_%_of_their_mean": 2.5}, {"r²SCAN_wavenumber_cm⁻¹": 1819, "degeneracy": 1, "lies": "35% above the host's phonon bands", "motion": "H#2 moves across its bond to C#1: a bend, or wag.", "shares_of_its_kinetic_energy": {"H#2": 0.67, "C#1": 0.15, "C#3": 0.13, "C#9": 0.02}, "moves_for_a_longest_of_1": {"C#1": "-0.01 0.14 -0.01", "H#2": "0.01 -0.99 -0.12", "C#3": "-0.03 -0.12 -0.03", "C#9": "0.01 0.05 0.02"}, "changes_of_bonds_with_those_moves": {"C#1–C#3": 0.25}, "direction_of_H#2's_move": "7° from a ⟨100⟩ direction", "isotopes_in_r²SCAN": [{"change": "D in place of H at H#2", "no_value": "It then mixes with other modes, or no longer counts as local."}, {"change": "¹³C in place of ¹²C at C#1", "wavenumber_cm⁻¹": 1804, "shift_cm⁻¹": -15.0}, {"change": "¹³C in place of ¹²C at C#3", "wavenumber_cm⁻¹": 1806, "shift_cm⁻¹": -12.7}], "by_method_cm⁻¹": {"r²SCAN": 1819, "HSE06": 1824, "PBEsol": 1754, "RPBE": 1774}, "methods'_range_as_%_of_their_mean": 3.9}, {"r²SCAN_wavenumber_cm⁻¹": 1749, "degeneracy": 1, "lies": "30% above the host's phonon bands", "motion": "H#2 moves across its bond to C#1: a bend, or wag.", "shares_of_its_kinetic_energy": {"H#2": 0.88, "C#5": 0.04, "C#4": 0.03}, "moves_for_a_longest_of_1": {"H#2": "0.71 0.09 -0.70", "C#4": "0.02 0.02 0.05", "C#5": "-0.06 -0.01 -0.02"}, "direction_of_H#2's_move": "5° from a ⟨110⟩ direction", "isotopes_in_r²SCAN": [{"change": "D in place of H at H#2", "no_value": "It then mixes with other modes, or no longer counts as local."}]}, {"r²SCAN_wavenumber_cm⁻¹": 1562, "degeneracy": 1, "lies": "16% above the host's phonon bands", "motion": "It's mostly a motion of other atoms, with under a tenth of its kinetic energy on H#2 and C#1.", "shares_of_its_kinetic_energy": {"C#3": 0.48, "C#6": 0.26, "C#9": 0.16, "H#2": 0.06}, "moves_for_a_longest_of_1": {"C#1": "0.01 0.13 0.05", "H#2": "0.06 1.00 0.01", "C#3": "-0.59 -0.13 -0.59", "C#4": "-0.01 -0.01 -0.09", "C#5": "-0.07 0.01 -0.03", "C#6": "0.42 -0.19 0.41", "C#9": "0.32 0.15 0.33"}, "changes_of_bonds_with_those_moves": {"C#1–C#3": 0.15, "C#1–C#4": -0.13}, "isotopes_in_r²SCAN": [{"change": "D in place of H at H#2", "no_value": "It then mixes with other modes, or no longer counts as local."}]}, {"r²SCAN_wavenumber_cm⁻¹": 1487, "degeneracy": 1, "lies": "10% above the host's phonon bands", "motion": "C#1 moves to and fro between C#4 and C#5, lengthening one distance as it shortens the other: an asymmetric stretch.", "shares_of_its_kinetic_energy": {"C#1": 0.48, "C#4": 0.26, "C#5": 0.2, "H#2": 0.02}, "moves_for_a_longest_of_1": {"C#1": "0.69 0.00 -0.72", "H#2": "-0.50 0.06 0.49", "C#3": "0.00 -0.05 -0.04", "C#4": "-0.34 0.32 0.57", "C#5": "-0.50 -0.25 0.32", "C#7": "0.06 0.04 -0.01", "C#8": "0.00 -0.07 -0.10", "C#9": "0.09 0.02 -0.04"}, "changes_of_bonds_with_those_moves": {"C#1–C#4": 1.67, "C#1–C#5": -1.57}, "direction_of_C#1's_move": "1° from a ⟨110⟩ direction", "isotopes_in_r²SCAN": [{"change": "¹³C in place of ¹²C at C#1", "wavenumber_cm⁻¹": 1460, "shift_cm⁻¹": -26.8}]}, {"r²SCAN_wavenumber_cm⁻¹": 1399, "degeneracy": 1, "lies": "4% above the host's phonon bands", "motion": "It's mostly a motion of other atoms, with under a tenth of its kinetic energy on H#2 and C#1.", "shares_of_its_kinetic_energy": {"C#4": 0.19, "C#8": 0.19, "C#5": 0.18, "C#7": 0.12, "C#1": 0.03}, "moves_for_a_longest_of_1": {"C#1": "-0.24 -0.28 -0.08", "H#2": "-0.10 0.50 -0.03", "C#3": "-0.02 -0.23 -0.02", "C#4": "0.29 0.62 0.73", "C#5": "0.77 0.60 0.13", "C#6": "-0.03 0.04 -0.03", "C#7": "-0.51 -0.51 -0.34", "C#8": "-0.38 -0.65 -0.66", "C#9": "0.07 0.10 0.16"}, "changes_of_bonds_with_those_moves": {"C#1–C#4": 0.61, "C#1–C#5": 0.93}, "isotopes_in_r²SCAN": [{"change": "¹³C in place of ¹²C at C#1", "wavenumber_cm⁻¹": 1398, "shift_cm⁻¹": -1.4}]}], "light_atoms_in_r²SCAN": [{"atom": "H#2", "neighbours_Å": {"C#1": 1.011}, "principal_axes": [{"axis": "-0.71 0.05 -0.71", "force_constant_eV/Å²": 50.2, "own_wavenumber_cm⁻¹": 3682, "quartiles_cm⁻¹": [3790, 3790, 3790]}, {"axis": "-0.03 0.99 0.10", "force_constant_eV/Å²": 11.7, "own_wavenumber_cm⁻¹": 1780, "quartiles_cm⁻¹": [1820, 1820, 1820]}, {"axis": "0.71 0.09 -0.70", "force_constant_eV/Å²": 10.6, "own_wavenumber_cm⁻¹": 1691, "quartiles_cm⁻¹": [1750, 1750, 1750]}], "harmonic_zero_point_energy_saved_by_D_meV": 127}, {"atom": "C#1", "neighbours_Å": {"H#2": 1.011, "C#3": 1.312, "C#4": 1.434, "C#5": 1.441}, "principal_axes": [{"axis": "-0.19 0.97 -0.14", "force_constant_eV/Å²": 93.4, "own_wavenumber_cm⁻¹": 1455, "quartiles_cm⁻¹": [770, 1360, 1880]}, {"axis": "-0.66 -0.23 -0.72", "force_constant_eV/Å²": 70.6, "own_wavenumber_cm⁻¹": 1265, "quartiles_cm⁻¹": [730, 910, 1100]}, {"axis": "0.73 0.04 -0.68", "force_constant_eV/Å²": 61.3, "own_wavenumber_cm⁻¹": 1179, "quartiles_cm⁻¹": [650, 1310, 1490]}]}], "bonds_by_method_Å": {"C#1–H#2": {"r²SCAN": 1.011, "HSE06": 1.014, "PBEsol": 1.029, "RPBE": 1.021}}, "host_crystal": {"primitive_cell_Å": ["0.0000 1.7799 -1.7799", "-1.7799 -1.7799 0.0000", "0.0000 1.7799 1.7799"], "supercell_matrices": {"96 sites": [[2, 4, 4], [0, 4, 1], [-2, 0, 3]]}}, "run_times": ["r²SCAN relaxation, force constants and local modes, in VASP, in the small cell (98 atoms): 3,552 s on 16 vCPUs (Intel Xeon).", "HSE06 relaxation and displacements, in VASP, in the small cell (98 atoms): 3,590 s on 32 vCPUs (Intel Xeon).", "PBEsol relaxation and displacements, in VASP, in the small cell (98 atoms): 625 s on 16 vCPUs (AMD EPYC).", "RPBE relaxation and displacements, in VASP, in the small cell (98 atoms): 511 s on 16 vCPUs (AMD EPYC).", "r²SCAN single point at another spin, in VASP, in the small cell (98 atoms): 96 s on 16 vCPUs (AMD EPYC)."]}